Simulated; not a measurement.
{"material": "Pm-3m ScPt₃(110) on F-43m AgI(110)", "family": "metals on semiconductors and insulators", "design": {"substrate": "AgI", "film": "ScPt3", "fit": 1}, "method": "One abrupt interface between two stoichiometric slabs in vacuum, at 0 K, with the film strained to the substrate. Indices are on the axes of each space group's standard setting. Each crystal was relaxed beforehand in r²SCAN+rVV10 in VASP. The learned potential PET-MAD ranked its faces and endings, and with D3 chose the arrangement, and but for magnetic metals and some other magnets set the film's thinning and inner displacements and each slab's far face, which DFT holds as they are. r²SCAN+rVV10 in our DFT code (PAW, 480 eV, dipole correction) relaxed up to 6 Å on each side of the interface, and the same atoms of each slab alone, for up to three pairs of endings. The values are those of the pair with the highest work of separation less the cost of its two cuts, which is the potential's less what the bare slabs gain in DFT. Band edges are those of the unstrained bulk crystals in HSE06, plus any spin–orbit shift from r²SCAN in VASP, lined up by the atoms' potentials in each slab's middle, and followed to the interface along any field there.", "check_against_measurements": {"summary": "The barriers were compared with published measurements on 249 pairs, whatever face was measured and with a pair's two barriers related by its measured gap, and were 0.45 eV off for electrons and 0.53 for holes (root mean square), with the largest misses on wide gaps. Their differences between two substrates under one metal beat predicting none, though for electrons only narrowly without the gaps of over 5 eV, but those between two metals on one substrate didn't: they were 0.44 eV off against 0.38, though 70% of those measured at 0.2 eV or more had the right sign. The works were compared with those of 62 pairs, mostly from liquid drops on ceramics or glass and then raised by 28% (the median by which the solid metals' calculated surface energies exceed their liquids' measured surface tensions), and were 0.76 J/m² too high on average, most of all on nitrides, SiC and diamond, and their differences were worse than predicting none (1.04 against 0.54 J/m²). The dipole is unchecked. Where two metals' barriers were calculated to differ by 0.65 eV or more, the measured difference was typically a third of that, so a ranking of metals is the calculation's, and may not hold in real contacts. The 25 electron barriers that were calculated at 0.6 eV or less, with 1.5 eV or more for holes, were 0.5 eV too low on average. About a fifth of the library was added after this comparison: most of its magnets, ordered alloys and semimetals, every crystal of over 24 atoms, and those with Pr, Nd or a noble gas. Eleven electron barriers with those metals, seven of them Cr's, were then 0.77 eV off, or 0.43 without Cr on BN, which was 2.2 eV too low. Three more were stopped unfinished.", "properties": {"electron barrier": {"bar": "missed, with an error in a change of substrate of 0.63 eV, against a bar of 0.40 and 1.31 for predicting no change", "least_change_taken_as_resolved": "0.65 eV"}, "hole barrier": {"bar": "missed, with an error in a change of substrate of 0.80 eV, against a bar of 0.40 and 1.71 for predicting no change", "least_change_taken_as_resolved": "0.8 eV"}}, "failed": {"a barrier's change between two metals on one substrate": "an error of 0.44 eV, against a bar of 0.40 and 0.38 for predicting no change", "work of separation": "an error in a change of 1.04 J/m², against a bar of 0.45 and 0.54 for predicting no change"}}, "known_limit": "Against measurements of liquid metals on crystals with a gap, this method's works of separation did worse than predicting no change. They are those of ideal, clean faces, and can be many times the measured ones, above all on diamond, SiC and nitrides. Our DFT code often warns that a k-mesh, which is shifted off Γ, lacks the crystal's symmetry. For 107 bulk crystals with that warning, the HSE06 gaps were within 0.1 eV of VASP's. Its effect on the slabs is untested.", "warnings": ["Nothing tests how far the two crystals would react in time, or whether this interface could be grown. Other faces, endings or oxygen contents can give very different values."], "caution": "Some of these results are doubtful; see the notes after them.", "substrate": {"formula": "AgI", "space_group": "F-43m", "lattice_lengths_A": [6.512, 6.512, 6.512], "face": "(110)", "cells_in_the_ending": 1, "outer_planes_before_relaxing": "AgI, AgI at 2.3 Å", "on_the_relaxed_bare_face": "each element's outermost atom lies at a depth of 0.0 Å for I and 1.3 Å for Ag", "hse06_gap_eV": 2.28, "r2scan_rvv10_gap_without_spin_orbit_coupling_eV": 1.75, "spin_orbit_coupling_included": true, "bare_ionisation_energy_eV": 6.17, "bare_electron_affinity_eV": 3.9}, "film": {"formula": "ScPt3", "space_group": "Pm-3m", "lattice_lengths_A": [3.973, 3.973, 3.973], "face": "(110)", "cells_in_the_ending": 1, "outer_planes_before_relaxing": "Pt₂, ScPt at 1.4 Å, Pt₂ at 2.8 Å", "on_the_relaxed_bare_face": "each element's outermost atom lies at a depth of 0.0 Å for Pt and 1.2 Å for Sc", "note": "The lattice lengths are the unstrained crystal's, and the bare levels the strained film's.", "bare_work_function_eV": 4.82}, "fit": "4 cells of ScPt₃(110) on 3 of AgI(110), with [001] along [1-1-2], in 90.0 Å² and 128 atoms; the film is strained by +0.4% and +0.4% in the plane and +0.0% along its normal", "values": {"electron_barrier_eV": 1.44, "hole_barrier_eV": 0.84, "work_of_separation_J_per_m2": 1.63, "shortest_distance_across_A": 2.65, "interface_dipole_eV": -0.51}, "standard_errors": {}, "definitions": {"electron_barrier_eV": "The substrate's conduction edge less the Fermi level.", "hole_barrier_eV": "The Fermi level less the substrate's valence edge.", "work_of_separation_J_per_m2": "The energy to part the interface into two relaxed slabs, with the film still strained.", "shortest_distance_across_A": "The shortest distance between an atom of the substrate and one of the film.", "interface_dipole_eV": "How far joining raises the film's levels against the substrate's, from where a common vacuum level puts them."}, "search": ["the learned potential PET-MAD, with D3's dispersion, relaxed 32 placings of 2 pairs of endings, and has a work of separation of 1.74 J/m² for this one", "AgI ends, before relaxing and in one cell of its face, in AgI, AgI at 2.3 Å", "ScPt₃ ends, before relaxing and in one cell of its face, in Pt₂, ScPt at 1.4 Å, Pt₂ at 2.8 Å"], "other_endings": ["in the same DFT with ScPt₃ ending in ScPt, Pt₂ at 1.4 Å, ScPt at 2.8 Å, which ranks 0.43 J/m² behind: electron barrier 0.70 eV, hole barrier 1.58 eV, dipole −0.87 eV and work of separation 1.20 J/m², with a bare work function of 3.73 eV for ScPt₃ and Pt–Ag nearest across (its joined cell's furthest atom, of Ag, moved 3.06 Å; less sure, for a rearranged joined cell and a rearranged bare slab)"], "bonding": "shortest distance across 2.65 Å (Pt–I, the film's atom first); contacts within 1.17 times their covalent radii and 0.7 Å of both atoms' shortest: Pt–I 6.7 per nm² at 2.65–2.86 Å, Pt–Ag 22.2 per nm² at 2.76–3.02 Å, Sc–Ag 2.2 per nm² at 2.94–2.98 Å, Sc–I 1.1 per nm² at 3.11 Å", "structure": {"cell_A": [[4.605, 6.512, 0.0], [-9.21, 6.512, 0.0], [0.0, 0.0, 43.2]], "symbols": "Ag I Ag I Ag I Ag I Ag I Ag I Ag I Ag I Ag I Ag I Ag I Ag I Ag I Ag I Ag I Ag I Ag I Ag I Ag I Ag I Ag I Ag I Ag I Ag I Sc Pt Pt Pt Sc Pt Pt Pt Sc Pt Pt Pt Sc Pt Pt Pt Sc Pt Pt Pt Sc Pt Pt Pt Sc Pt Pt Pt Sc Pt Pt Pt Sc Pt Pt Pt Sc Pt Pt Pt Sc Pt Pt Pt Sc Pt Pt Pt Sc Pt Pt Pt Sc Pt Pt Pt Sc Pt Pt Pt Sc Pt Pt Pt Sc Pt Pt Pt Sc Pt Pt Pt Sc Pt Pt Pt Sc Pt Pt Pt", "substrate_atoms": 48, "positions_from_the_learned_potential_A": [[-2.74, 9.07, 7.92], [-5.0, 8.23, 6.59], [-4.33, 6.71, 8.82], [-6.73, 5.03, 9.1], [-2.3, 9.77, 11.3], [-4.6, 8.14, 11.3], [-4.6, 6.51, 13.6], [-2.3, 11.4, 13.6], [-2.3, 9.77, 15.9], [-4.6, 8.14, 15.9], [-4.6, 6.51, 18.2], [-2.3, 11.4, 18.2], [-1.2, 9.59, 22.65], [-4.5, 8.61, 20.19], [-5.66, 8.05, 22.68], [-7.17, 5.61, 21.9], [-7.34, 9.07, 7.92], [-0.4, 1.72, 6.59], [-8.94, 6.71, 8.82], [2.48, 5.03, 9.1], [2.3, 3.26, 11.3], [0.0, 1.63, 11.3], [0.0, 0.0, 13.6], [2.3, 4.88, 13.6], [2.3, 3.26, 15.9], [0.0, 1.63, 15.9], [0.0, 0.0, 18.2], [2.3, 4.88, 18.2], [-6.91, 8.34, 18.72], [-0.22, 1.8, 20.3], [3.64, 6.54, 22.54], [1.92, 4.35, 21.99], [-2.74, 2.56, 7.92], [-0.4, 8.23, 6.59], [0.27, 6.71, 8.82], [-2.12, 5.03, 9.1], [-2.3, 3.26, 11.3], [-0.0, 8.14, 11.3], [0.0, 6.51, 13.6], [-2.3, 4.88, 13.6], [-2.3, 3.26, 15.9], [-0.0, 8.14, 15.9], [0.0, 6.51, 18.2], [-2.3, 4.88, 18.2], [-2.01, 3.42, 21.62], [-0.01, 8.6, 20.21], [1.11, 7.87, 22.66], [-2.77, 5.98, 22.45], [-1.15, 9.64, 36.61], [-3.45, 11.27, 36.51], [-3.47, 3.96, 35.4], [-5.74, 5.56, 35.4], [-3.46, 11.27, 33.88], [-1.15, 9.64, 33.94], [-5.75, 5.57, 32.5], [-3.46, 3.94, 32.5], [-1.15, 9.64, 31.12], [-3.45, 11.27, 31.12], [-3.45, 3.94, 29.72], [-5.76, 5.57, 29.72], [-3.45, 11.27, 28.33], [-1.15, 9.64, 28.34], [-5.73, 5.56, 26.95], [-3.45, 3.94, 26.94], [-1.15, 9.62, 25.57], [-3.49, 11.24, 25.62], [-3.4, 3.93, 24.14], [-5.84, 5.48, 24.24], [3.45, 6.38, 36.61], [1.15, 8.01, 36.51], [-8.08, 7.21, 35.4], [-1.13, 2.3, 35.4], [1.15, 8.01, 33.88], [3.45, 6.39, 33.94], [-1.15, 2.31, 32.5], [-8.06, 7.2, 32.5], [3.45, 6.38, 31.12], [1.15, 8.01, 31.12], [-8.06, 7.2, 29.72], [-1.15, 2.31, 29.72], [1.15, 8.01, 28.32], [3.45, 6.38, 28.33], [-1.16, 2.31, 26.95], [-8.07, 7.21, 26.95], [3.44, 6.41, 25.54], [1.1, 8.05, 25.52], [-8.05, 7.15, 24.23], [-1.12, 2.28, 24.19], [-3.45, 6.38, 36.61], [-5.76, 8.01, 36.51], [-1.17, 7.21, 35.4], [-3.44, 8.82, 35.4], [-5.76, 8.01, 33.88], [-3.45, 6.39, 33.94], [-3.45, 8.82, 32.5], [-1.16, 7.2, 32.5], [-3.45, 6.38, 31.12], [-5.76, 8.01, 31.12], [-1.15, 7.2, 29.72], [-3.45, 8.82, 29.72], [-5.76, 8.0, 28.33], [-3.45, 6.38, 28.33], [-3.46, 8.81, 26.98], [-1.15, 7.19, 26.96], [-3.46, 6.38, 25.49], [-5.74, 8.0, 25.56], [-1.15, 7.17, 24.2], [-3.43, 8.86, 24.23], [1.15, 3.13, 36.61], [-1.15, 4.76, 36.51], [-5.77, 10.47, 35.4], [1.17, 5.56, 35.4], [-1.15, 4.76, 33.88], [1.15, 3.13, 33.94], [1.16, 5.57, 32.5], [-5.76, 10.46, 32.5], [1.15, 3.13, 31.12], [-1.15, 4.75, 31.12], [-5.76, 10.45, 29.72], [1.15, 5.57, 29.72], [-1.15, 4.75, 28.32], [1.16, 3.13, 28.32], [1.15, 5.59, 26.95], [-5.76, 10.45, 26.95], [1.17, 3.1, 25.47], [-1.12, 4.73, 25.58], [-5.74, 10.48, 24.19], [1.18, 5.58, 24.22]], "relaxed_positions_A": [[-2.74, 9.07, 7.92], [-5.0, 8.23, 6.59], [-4.33, 6.71, 8.82], [-6.73, 5.03, 9.1], [-2.3, 9.77, 11.3], [-4.6, 8.14, 11.3], [-4.6, 6.51, 13.6], [-2.3, 11.4, 13.6], [-2.3, 9.77, 15.9], [-4.6, 8.14, 15.9], [-4.6, 6.51, 18.2], [-2.3, 11.4, 18.2], [-1.2, 9.6, 22.64], [-4.53, 8.6, 20.17], [-5.65, 8.07, 22.71], [-7.21, 5.66, 21.92], [-7.34, 9.07, 7.92], [-0.4, 1.72, 6.59], [-8.94, 6.71, 8.82], [2.48, 5.03, 9.1], [2.3, 3.26, 11.3], [0.0, 1.63, 11.3], [0.0, 0.0, 13.6], [2.3, 4.88, 13.6], [2.3, 3.26, 15.9], [0.0, 1.63, 15.9], [0.0, 0.0, 18.2], [2.3, 4.88, 18.2], [-6.94, 8.36, 18.65], [-0.28, 1.77, 20.27], [3.59, 6.53, 22.59], [1.86, 4.23, 22.06], [-2.74, 2.56, 7.92], [-0.4, 8.23, 6.59], [0.27, 6.71, 8.82], [-2.12, 5.03, 9.1], [-2.3, 3.26, 11.3], [0.0, 8.14, 11.3], [0.0, 6.51, 13.6], [-2.3, 4.88, 13.6], [-2.3, 3.26, 15.9], [0.0, 8.14, 15.9], [0.0, 6.51, 18.2], [-2.3, 4.88, 18.2], [-1.89, 3.44, 21.76], [-0.06, 8.61, 20.19], [1.11, 7.9, 22.63], [-2.83, 6.03, 22.51], [-1.14, 9.65, 36.62], [-3.44, 11.27, 36.51], [-3.46, 3.96, 35.41], [-5.73, 5.56, 35.41], [-3.44, 11.27, 33.89], [-1.14, 9.65, 33.94], [-5.74, 5.57, 32.51], [-3.45, 3.95, 32.51], [-1.14, 9.64, 31.13], [-3.44, 11.27, 31.13], [-3.44, 3.95, 29.73], [-5.74, 5.57, 29.73], [-3.44, 11.28, 28.35], [-1.14, 9.65, 28.36], [-5.72, 5.56, 26.94], [-3.43, 3.95, 26.95], [-1.13, 9.63, 25.58], [-3.47, 11.25, 25.64], [-3.37, 3.93, 24.17], [-5.81, 5.47, 24.23], [3.46, 6.39, 36.62], [1.16, 8.02, 36.51], [-8.06, 7.22, 35.41], [-1.12, 2.31, 35.41], [1.16, 8.02, 33.89], [3.47, 6.39, 33.94], [-1.13, 2.32, 32.51], [-8.05, 7.21, 32.51], [3.47, 6.39, 31.13], [1.16, 8.02, 31.13], [-8.05, 7.2, 29.73], [-1.14, 2.32, 29.73], [1.17, 8.02, 28.33], [3.47, 6.38, 28.35], [-1.14, 2.32, 26.96], [-8.04, 7.21, 26.94], [3.46, 6.42, 25.57], [1.1, 8.07, 25.53], [-8.04, 7.14, 24.22], [-1.13, 2.28, 24.22], [-3.44, 6.39, 36.62], [-5.74, 8.02, 36.51], [-1.16, 7.22, 35.41], [-3.42, 8.82, 35.41], [-5.75, 8.02, 33.89], [-3.44, 6.39, 33.94], [-3.44, 8.83, 32.51], [-1.14, 7.21, 32.51], [-3.44, 6.39, 31.13], [-5.74, 8.02, 31.13], [-1.14, 7.2, 29.73], [-3.44, 8.83, 29.73], [-5.75, 8.01, 28.34], [-3.44, 6.39, 28.34], [-3.46, 8.82, 26.98], [-1.13, 7.19, 26.97], [-3.44, 6.38, 25.54], [-5.73, 7.99, 25.56], [-1.12, 7.17, 24.2], [-3.4, 8.85, 24.24], [1.16, 3.13, 36.62], [-1.14, 4.76, 36.51], [-5.76, 10.47, 35.41], [1.18, 5.56, 35.41], [-1.14, 4.76, 33.89], [1.16, 3.14, 33.94], [1.17, 5.57, 32.51], [-5.75, 10.46, 32.51], [1.16, 3.13, 31.13], [-1.14, 4.76, 31.13], [-5.74, 10.46, 29.73], [1.16, 5.57, 29.73], [-1.13, 4.75, 28.33], [1.17, 3.13, 28.32], [1.16, 5.59, 26.95], [-5.76, 10.45, 26.94], [1.18, 3.11, 25.46], [-1.08, 4.73, 25.55], [-5.69, 10.5, 24.18], [1.22, 5.64, 24.21]], "largest_force_eV_per_A": 0.049}, "notes_on_the_results": {"warnings": ["The joined cell has rearranged, moving an atom of Ag in AgI by 2.4 Å, and another search could end elsewhere.", "The crystals have begun to react or mix, and the values include that. These atoms have lost at least half of their shortest bonds to their own crystal, and are bonded to the other: 2 Ag of AgI (from I to Pt).", "Alone, the slab of AgI has rearranged, moving an atom of Ag by 1.5 Å. Its bare levels are that slab's, and the work is measured against it."]}, "run_times": ["structure search with the learned potential PET-MAD and D3 (128 atoms): 309 s on 16 vCPUs (AMD EPYC).", "r²SCAN+rVV10 potentials and edges of a bulk crystal in our DFT code (2 atoms): 6 s on 16 vCPUs (AMD EPYC).", "HSE06 band edges of a bulk crystal in our DFT code (2 atoms): 8 s on 16 vCPUs (AMD EPYC).", "r²SCAN+rVV10 relaxation of a slab in our DFT code, 5 runs (48 to 128 atoms): 24 to 1,086 s each on 16 vCPUs (AMD EPYC).", "r²SCAN+rVV10 single point of a slab in our DFT code, 5 runs (48 to 128 atoms): 99 to 720 s each on 16 vCPUs (AMD EPYC)."]}